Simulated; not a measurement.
{"property": "nucleation of a metal on a surface: a small cluster, flat against heaped", "metal": "Pt", "atoms": 4, "substrate": "bare β-Si₃N₄(0001)", "series": ["Pt clusters on bare β-Si₃N₄(0001), by the number of atoms", "Clusters of 4 atoms on bare β-Si₃N₄(0001), by the metal", "Clusters of 4 Pt atoms, by the substrate"], "slab": "The slab was cut from the bulk crystal, with five atomic planes. Its lowest layers are held at the bulk's places, and their cut bonds are capped with H. Its top was annealed with the learned potential PET-MAD-S 1.6, and r²SCAN+rVV10 then chose among several forms. Its cell has 123 atoms. This is the cleaved face, whose threefold Si and twofold N atoms have states in the gap. The crystal's own narrow channels run straight through the slab, to its held back. So a structure in which the slab's atoms have moved far can count some of that gain as binding.", "method": "Plane-wave PAW DFT, with a dipole correction, a 2×2 k-mesh and 0.03 eV of Gaussian smearing, from which the energies are extrapolated to none. r²SCAN+rVV10 (cutoff 570 eV) chose the structures. PBEsol (510 eV) and rev-vdW-DF2 (510 eV) relaxed those again wherever they give a value, with no wider search. All are on r²SCAN+rVV10's lattice. HSE06+D3(BJ) (510 eV) gives single points on r²SCAN+rVV10's structures. In the DFT code each final energy had a search for lower electronic states with collinear spins, which doesn't try every magnetic order. There is no spin–orbit, zero-point or thermal term, and no vibrations were calculated. The free atom is in each method's lowest state, which needn't be the real atom's.", "search": "The learned potentials PET-MAD-S v1.6.0 and PET-OMat-S v1.0.0 (with D3) and a third one relaxed 450 random, grown and altered starts, and any that split or came within 4.3 Å of its periodic image was dropped. r²SCAN+rVV10 at 450 eV on a 1×1 k-mesh shifted off Γ began to relax 20 of their low structures, and went on with 5, of which 3 had the full settings. A potential also chose some of the relaxations' steps, but every structure here ends on DFT's own forces (at most 0.06 eV/Å, or 0.08 in the other relaxed methods).", "definitions": "A cluster is heaped if an atom sits on top of others, or stands over 1.2 Å above one and clearly further from the slab, so an upright one counts. Any other is called flat, and can be tilted, puckered or even three-dimensional. Either may be a saddle. One under which a bond of the slab has parted counts apart, as reacted. Reactions, alloying and defects weren't searched for. But for their difference, the energies are of the lower of flat and heaped, and a positive binding is a gain.", "known_errors": "This method missed our own marks against measurements. In r²SCAN+rVV10, dimers' binding on metals had a median error of 47% (0.09 eV; always guessing the measured median gives 34%), too strong in 6 of 14, with the right sign in 10 of 11 changes over 0.1 eV. Lone atoms' binding, nearly all on metals, had a median error of 26% (0.53 eV; always guessing the measured median gives 15%), too strong in 21 of 26, with the right sign in 48 of 62 changes over 0.1 eV. Whether the flat cluster of six is the lower gave the observed wetting in 50 of 59 pairs, and wrongly said 'wets' in 9 and 'does not wet' in 0, while guessing that metals alone are wetted gets 50. No nitride, silica or passivated face was among these. A search of twice the effort from another seed, on 25 random pairs of this sort, ended over 0.1 eV lower for 8 of 129 structures and as much higher for 1 (by at most 1.2 eV, or 11% of that one's binding against free atoms). It found 6 forms that the first hadn't, and missed 3. With a denser mesh (and a metal one layer thicker) or a wider sheet, the binding per atom of 12 clusters of four against free atoms moved by at most 0.09 eV (2%). Heaped less flat moved by at most 0.11 eV (10% of its mean size), but for one case whose new search missed the lowest heap, by 2.0 eV.", "doubts": ["Some of these results are doubtful; see the notes after them."], "energies_eV": {"heaped less flat, for the whole cluster (positive if flat is lower)": {"r²SCAN+rVV10": 0.59, "PBEsol": 0.67, "rev-vdW-DF2": 0.63, "HSE06+D3(BJ)": 1.01}, "binding per atom, against lone adatoms": {"r²SCAN+rVV10": 0.1, "PBEsol": -0.08, "rev-vdW-DF2": 0.05, "HSE06+D3(BJ)": 0.11}, "binding of the last atom, against a lone adatom": {"r²SCAN+rVV10": -0.45, "PBEsol": -0.47, "rev-vdW-DF2": -0.41}, "energy per atom over the bulk metal": {"r²SCAN+rVV10": 0.42, "PBEsol": 0.4, "rev-vdW-DF2": 0.32}, "binding per atom, against free atoms": {"r²SCAN+rVV10": 5.69, "PBEsol": 6.01, "rev-vdW-DF2": 5.58, "HSE06+D3(BJ)": 5.39}, "binding against two clusters, of 2 and 2 atoms": {"r²SCAN+rVV10": -0.48, "PBEsol": -0.67, "rev-vdW-DF2": -0.55, "HSE06+D3(BJ)": -0.39}}, "agreement_on_the_sign": {"heaped less flat, for the whole cluster (positive if flat is lower)": "all 4 methods agree", "binding per atom, against lone adatoms": "the methods disagree"}, "structures_in_r²SCAN+rVV10": {"surface_cell_ang": [[13.16, 0.0], [-6.58, 11.4]], "flat": {"shape": "planar", "raised_atoms": 0, "distances_between_neighbours_ang": [2.59, 2.67, 2.9], "each_atom's_nearest_in_the_slab_ang": ["N 1.96", "N 2.10, Si 2.26", "N 2.07, N 2.15, Si 2.35", "N 1.98"], "heights_over_the_clean_slab's_highest_atom_but_H_ang": [1.14, 0.82, 0.64, 1.19], "largest_move_of_a_slab_atom_but_H_ang": 0.44, "bader_charge_e": -1.19, "atoms'_Hirshfeld_moments_muB": [0.0, 0.0, 0.0, 0.0], "moment_of_the_cell_muB": 0.0, "highest_filled_and_lowest_empty_level_on_the_mesh_from_the_vacuum_eV": [-5.25, -4.46], "binding_within_the_cluster_lifted_off_and_frozen_eV": 7.56, "binding_of_that_frozen_cluster_to_the_slab_eV": 15.21, "distance_to_its_periodic_image_ang": 8.0, "atoms_from_its_middle_ang": ["Pt -0.12 -3.14 0.19", "Pt 1.28 -0.89 -0.13", "Pt -0.36 3.42 -0.31", "Pt -0.80 0.61 0.24"], "nearest_slab_atoms_ang": ["N -1.37 -2.51 -1.18", "N 0.21 1.60 -1.13", "N 2.69 -2.06 -1.17", "N -1.32 5.14 -1.15", "Si 1.97 1.02 -1.13", "Si 1.66 -3.40 -1.21", "Si -1.91 -0.87 -1.13", "Si 1.69 4.10 -1.24", "Si -0.92 4.32 -2.66", "N 0.77 4.04 -2.76", "N -1.70 2.76 -2.72", "Si -0.97 -3.37 -2.65", "Si -0.69 1.40 -2.70", "N 0.76 -3.53 -2.70", "N 2.50 0.34 -2.66", "N -1.59 -0.08 -2.66", "Si 3.23 -1.26 -2.59", "N 2.69 2.64 -0.96"]}, "heaped": {"shape": "three-dimensional", "raised_atoms": 1, "distances_between_neighbours_ang": [2.53, 2.53, 2.57, 2.63, 2.77], "each_atom's_nearest_in_the_slab_ang": ["N 2.01", "N 2.01", "N 2.05, Si 2.29", "N 3.79"], "heights_over_the_clean_slab's_highest_atom_but_H_ang": [1.22, 1.04, 1.2, 3.07], "largest_move_of_a_slab_atom_but_H_ang": 0.41, "bader_charge_e": -0.89, "atoms'_Hirshfeld_moments_muB": [0.5, 0.4, 0.2, 0.6], "moment_of_the_cell_muB": 2.0, "highest_filled_and_lowest_empty_level_on_the_mesh_from_the_vacuum_eV": [-5.51, -4.92], "binding_within_the_cluster_lifted_off_and_frozen_eV": 10.53, "binding_of_that_frozen_cluster_to_the_slab_eV": 11.66, "distance_to_its_periodic_image_ang": 10.1, "atoms_from_its_middle_ang": ["Pt -0.36 -1.81 -0.41", "Pt 1.39 0.32 -0.59", "Pt -0.80 1.58 -0.43", "Pt -0.23 -0.09 1.44"], "nearest_slab_atoms_ang": ["N 2.46 -0.76 -1.90", "N -1.60 -1.25 -1.89", "N 0.05 2.73 -1.90", "Si -2.14 0.38 -1.85", "Si 1.41 -2.13 -1.88", "Si 1.71 2.26 -1.86", "Si -1.19 -2.08 -3.35", "Si -0.88 2.66 -3.34", "N 0.55 -2.23 -3.38", "N -1.84 1.20 -3.36", "N 2.31 1.60 -3.36", "Si 3.04 0.03 -3.33"]}}, "states_in_HSE06+D3(BJ)": {"flat": {"moment_of_the_cell_muB": 0.0, "highest_filled_and_lowest_empty_level_on_the_mesh_from_the_vacuum_eV": [-5.69, -4.09]}, "heaped": {"moment_of_the_cell_muB": 2.0, "highest_filled_and_lowest_empty_level_on_the_mesh_from_the_vacuum_eV": [-5.88, -4.49]}, "clean slab": {"band_edges_from_the_vacuum_on_a_3x3_mesh_through_Gamma_eV": [-6.75, -3.02]}, "D3's_part_of_heaped_less_flat_which_can_jump_with_coordination_eV": 0.34}, "lone_adatom": {"binding_against_the_free_atom_eV": {"r²SCAN+rVV10": 5.59, "PBEsol": 6.09, "rev-vdW-DF2": 5.53, "HSE06+D3(BJ)": 5.28}, "in_r²SCAN+rVV10": {"each_atom's_nearest_in_the_slab_ang": ["N 2.14, N 2.30, Si 2.40, Si 2.41, N 2.41"], "heights_over_the_clean_slab's_highest_atom_but_H_ang": [0.17], "largest_move_of_a_slab_atom_but_H_ang": 0.35, "bader_charge_e": -0.15, "atoms'_Hirshfeld_moments_muB": [0.0], "moment_of_the_cell_muB": 0.0, "highest_filled_and_lowest_empty_level_on_the_mesh_from_the_vacuum_eV": [-6.03, -4.01]}}, "free_atom's_unpaired_electrons": {"r²SCAN+rVV10": 2.0, "PBEsol": 2.0, "rev-vdW-DF2": 2.0, "HSE06+D3(BJ)": 2.0}, "bulk_metal_cohesive_energy_eV": {"r²SCAN+rVV10": 6.11, "PBEsol": 6.41, "rev-vdW-DF2": 5.9}, "clean_slab_in_r²SCAN+rVV10": {"band_edges_from_the_vacuum_on_a_3x3_mesh_through_Gamma_eV": [-6.19, -3.34]}, "other_runs": "Those of the lone adatom, the clean slab and the other references are in this pair's record of two atoms, and each smaller cluster's in its own.", "notes_on_the_results": {"doubts": ["The program questioned the state or energy of the free atom in PBEsol (fractionally_occupied_shell) and the free atom in rev-vdW-DF2 (fractionally_occupied_shell)."]}, "run_times": ["relaxations with a learned potential, and not DFT, 5 runs (127 atoms): 1 to 20 s each on one shared H100.", "search for a cluster's structures on the learned potential PET-MAD-S v1.6.0 (127 atoms): 953 s on 8 vCPUs (AMD EPYC).", "search for a cluster's structures on the learned potential PET-OMat-S v1.0.0 (127 atoms): 707 s on 8 vCPUs (AMD EPYC).", "r²SCAN+rVV10 points of a first look at a cluster, in the DFT code, 10 runs (127 atoms): 90 to 472 s each on 8 vCPUs (AMD EPYC, AMD EPYC 9755, Intel Xeon).", "r²SCAN+rVV10 points of a first look at a cluster (first steps chosen on PET-MAD-S v1.6.0, corrected to them), in the DFT code, 6 runs (127 atoms): 152 to 269 s each on 8 vCPUs (AMD EPYC, AMD EPYC 9755, Intel Xeon).", "r²SCAN+rVV10 points of a first look at a cluster (first steps chosen on PET-OMat-S v1.0.0, corrected to them), in the DFT code, 4 runs (127 atoms): 131 to 190 s each on 8 vCPUs (AMD EPYC, Intel Xeon).", "r²SCAN+rVV10 points that relax a cluster, in the DFT code, 2 runs (127 atoms): 29 to 192 s each on 8 vCPUs (AMD EPYC).", "r²SCAN+rVV10 points that relax a cluster (first steps chosen on PET-MAD-S v1.6.0, corrected to them), in the DFT code, 3 runs (127 atoms): 44 to 100 s each on 8 vCPUs (AMD EPYC, Intel Xeon).", "r²SCAN+rVV10 points that relax a cluster, with the search for lower states, in the DFT code (127 atoms): 427 s on 16 vCPUs (AMD EPYC).", "r²SCAN+rVV10 points that relax a cluster, with the search for lower states (first steps chosen on PET-MAD-S v1.6.0, corrected to them), in the DFT code, 2 runs (127 atoms): 926 to 946 s each on 16 vCPUs (Intel Xeon, Intel Xeon 6975P-C).", "PBEsol points that relax a cluster, with the search for lower states, in the DFT code (127 atoms): 185 s on 16 vCPUs (AMD EPYC).", "rev-vdW-DF2 points that relax a cluster, with the search for lower states, in the DFT code (127 atoms): 252 s on 16 vCPUs (Intel Xeon).", "HSE06+D3(BJ) single point of a cluster on its slab, with the search for lower states, in the DFT code, 2 runs (127 atoms): 1,029 to 3,276 s each on 32 vCPUs (AMD EPYC 9755, Intel Xeon).", "r²SCAN+rVV10 single points of a cluster lifted off its slab, with the search for lower states, in the DFT code, 2 runs (4 atoms): 464 to 1,249 s each on 8 vCPUs (AMD EPYC 9755).", "PBEsol points that relax a cluster, with the search for lower states (first steps chosen on PET-MAD-S v1.6.0, corrected to them), in the DFT code (127 atoms): 1,457 s on 16 vCPUs (Intel Xeon).", "rev-vdW-DF2 points that relax a cluster, with the search for lower states (first steps chosen on PET-MAD-S v1.6.0, corrected to them), in the DFT code (127 atoms): 1,131 s on 16 vCPUs (Intel Xeon)."]}